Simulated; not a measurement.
{"formula": "MnAl10", "space_group": "Fd-3m", "property": "plasma frequency and Fermi velocity", "method": {"name": "r²SCAN", "program": "The DFT code and BoltzTraP2 26.3.1", "known_error": "In our tests on 28 metals, its plasma frequencies missed the measured ones by 13% in the median and were mostly too high, most of all in the magnets Fe and FeSn, at 1.7 and 2.6 times the measured."}, "notes": ["BoltzTraP2 interpolated the bands from 3654 irreducible k-points. The sums over the Fermi surface are at 300 K, without spin–orbit coupling. The plasma frequency is Drude's, unscreened. All electrons are taken to have one mean free path λ, which isn't calculated. Correlations that make electrons heavier are left out.", "These are the figures of the magnetic order that is given, and can change much with that order.", "The remaining notes are on the crystal's structure and ground state.", "r²SCAN can give a metal moments that are too large, or that the real one lacks, and can choose the wrong order."], "values": {"plasma_frequency_eV": 3.0, "rms_fermi_velocity_1e5_m_per_s": 4.04, "resistivity_times_mean_free_path_1e-16_ohm_m2": 25.0, "spin_polarisation_of_current_percent": 21}, "structure": {"origin_choice": 2, "cell": {"a": 14.267}, "sites": [["Mn", "16c", 0, 0, 0], ["Al", "16d", 0.5, 0.5, 0.5], ["Al", "48f", 0.2628, 0.125, 0.125], ["Al", "96g", 0.0594, 0.0594, 0.8237]], "relaxed_in": "r²SCAN", "starting_structure": "a guess, made by putting other elements into another crystal's structure, and relaxing or resizing it with learned potentials"}, "ground_state": {"method": "r²SCAN", "program": "dft", "energy_above_hull_meV_per_atom": 59, "magnetic_order": "ferromagnetic"}, "notes_on_the_results": {"notes": ["The mean plasma frequency is 2.34 eV for the majority spin and 1.88 eV for the minority spin, which add in squares. In these sums the two spins have 0.16 and 0.19 states per eV and atom, with root-mean-square velocities of 4.70 and 3.42 × 10⁵ m/s. With one relaxation time, the current's spin polarisation is 21%, in favour of the majority spin."]}, "run_times": {"this_property": ["r²SCAN single point with band energies, 29 runs (44 atoms, 5×5×5 k-mesh, spin-polarised): from 21 s (bands at 10 k-points) to 2.5 min (bands at 332 k-points) on 16 vCPUs (AMD EPYC), summing to 52 min.", "BoltzTraP2, band interpolation and Boltzmann transport, 7 runs (44 atoms): from 5 s (22 bands, 10 irreducible k-points) to 63 s (24 bands, 1,330 irreducible k-points) on 4 vCPUs (AMD EPYC), summing to 1.9 min.", "BoltzTraP2, band interpolation and Boltzmann transport (44 atoms, 24 bands, 3,654 irreducible k-points): 3.6 min on 32 vCPUs (AMD EPYC).", "Together these used 16 vCPU-hours."]}}